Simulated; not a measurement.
{"material": "F-43m ZnS(110) on Pnma Ca₃SiO(001)", "family": "junctions of semiconductors and insulators", "design": {"substrate": "Ca3SiO", "film": "ZnS", "fit": 1}, "method": "One abrupt interface between two stoichiometric slabs in vacuum, at 0 K, with the film strained to the substrate. Each crystal was relaxed beforehand in r²SCAN+rVV10 in VASP. The learned potential PET-MAD ranked its faces and endings, and with D3 chose the arrangement, and but for a ferromagnet set the film's thinning and inner displacements and each slab's far face, which DFT holds as they are. r²SCAN+rVV10 in our DFT code (PAW, 480 eV, dipole correction) relaxed up to 6 Å on each side of the interface, and the same atoms of each slab alone, for up to three pairs of endings. The values are those of the pair with the highest work of separation less what its two cuts cost in the potential. Band edges are those of the unstrained bulk crystals in HSE06, plus any spin–orbit shift from r²SCAN in VASP, lined up by the atoms' potentials in each slab's middle, and followed to the interface along any field there.", "check_against_measurements": {"summary": "The valence offsets were compared with published measurements on 103 pairs, whatever face was measured, and the conduction offsets on 40, many of them derived from measured gaps. They were 0.91 and 0.93 eV off (root mean square). Half of the valence offsets were within 0.38 eV, but 19 missed by over 1 eV, and the worst by 3.9 eV. Sorted afterwards, those with a face that is said to be made neutral by a partly filled plane, or with a warning of a field, did no better than predicting no change, and those with a gap of over 6 eV were about 1.2 eV off. The work and the dipole are unchecked. About a fifth of the library was added after this comparison: most of its magnets, ordered alloys and semimetals, every crystal of over 24 atoms, and those with Pr, Nd or a noble gas.", "properties": {"valence offset": {"bar": "missed, with a mean error in a change of 0.92 eV, against a bar of 0.35 and 1.76 for predicting no change", "least_change_taken_as_resolved": "0.95 eV"}, "conduction offset": {"bar": "missed, with a mean error in a change of 0.70 eV, against a bar of 0.35 and 1.42 for predicting no change", "least_change_taken_as_resolved": "0.95 eV"}}}, "warnings": ["Nothing tests whether the two crystals would react, or whether this interface could be grown. Other faces, endings or oxygen contents can give very different values."], "caution": "Some of these results are doubtful; see the notes after them.", "substrate": {"formula": "Ca3SiO", "space_group": "Pnma", "lattice_lengths_A": [6.632, 9.374, 6.652], "face": "(001)", "cells_in_the_ending": 1, "outer_planes_before_relaxing": "Ca₂, CaSi₂O₂ at 1.7 Å, Ca at 1.9 Å", "hse06_gap_eV": 0.55, "spin_orbit_coupling_included": false, "bare_ionisation_energy_eV": 1.96, "bare_electron_affinity_eV": 1.41}, "film": {"formula": "ZnS", "space_group": "F-43m", "lattice_lengths_A": [5.37, 5.37, 5.37], "face": "(110)", "cells_in_the_ending": 1, "outer_planes_before_relaxing": "ZnS, ZnS at 1.9 Å", "hse06_gap_eV": 3.4, "spin_orbit_coupling_included": true, "bare_ionisation_energy_eV": 6.77, "bare_electron_affinity_eV": 3.37}, "fit": "3 cells of ZnS(110) on 1 of Ca₃SiO(001), with [1-1-2] along [100], in 62.2 Å² and 130 atoms; the film is strained by +0.8% and +0.8% in the plane and −0.5% along its normal", "values": {"valence_offset_eV": -2.53, "conduction_offset_eV": 0.32, "work_of_separation_J_per_m2": 1.44, "shortest_distance_across_A": 2.21, "interface_dipole_eV": 2.28, "alignment": "straddling (type I), with the lower conduction edge in Ca₃SiO and the higher valence edge in Ca₃SiO"}, "standard_errors": {"work_of_separation_J_per_m2": 0.02, "valence_offset_eV": 0.02, "conduction_offset_eV": 0.02, "interface_dipole_eV": 0.03}, "definitions": {"valence_offset_eV": "The film's valence edge less the substrate's.", "conduction_offset_eV": "The film's conduction edge less the substrate's.", "work_of_separation_J_per_m2": "The energy to part the interface into two relaxed slabs, with the film still strained.", "shortest_distance_across_A": "The shortest distance between an atom of the substrate and one of the film.", "interface_dipole_eV": "How far joining raises the film's levels against the substrate's, from where a common vacuum level puts them.", "standard_errors": "Rough allowances for tied endings, a field in a slab or charge in r²SCAN's bands. They aren't statistical, and leave out the method's own error."}, "search": ["the learned potential PET-MAD, with D3's dispersion, relaxed 64 placings of 3 pairs of endings, and has a work of separation of 1.54 J/m² for this one", "Ca₃SiO ends, before relaxing and in one cell of its face, in Ca₂, CaSi₂O₂ at 1.7 Å, Ca at 1.9 Å", "ZnS ends, before relaxing and in one cell of its face, in ZnS, ZnS at 1.9 Å"], "other_endings": ["in the same DFT with Ca₃SiO ending in Ca₂, CaSi₂O₂ at 1.6 Å, Ca at 1.8 Å, which ranks 0.02 J/m² behind: valence offset −2.48 eV, conduction offset +0.37 eV, dipole +2.34 eV and work of separation 1.40 J/m²", "in the same DFT with Ca₃SiO ending in another arrangement of the same planes, which ranks 0.02 J/m² behind: valence offset −2.54 eV, conduction offset +0.31 eV, dipole +2.29 eV and work of separation 1.43 J/m²", "another pair of endings ties with the first, in this ranking or in the potential's alone, so its values could have come first"], "bonding": "shortest distance across 2.21 Å (Zn–Si, the film's atom first); contacts within 1.17 times their covalent radii and 0.7 Å of both atoms' shortest: Zn–Si 3.2 per nm² at 2.21–2.30 Å, S–Ca 12.9 per nm² at 2.74–3.24 Å", "structure": {"cell_A": [[6.632, 0.0, 0.0], [0.0, 9.374, 0.0], [0.0, 0.0, 56.0]], "symbols": "Ca Ca Ca Si O O Si Ca Ca Ca Ca Ca Ca Si O O Si Ca Ca Ca Ca Ca Ca Si O O Si Ca Ca Ca Ca Ca Ca Si O O Si Ca Ca Ca Ca Ca Ca Si O O Si Ca Ca Ca Ca Ca Ca Si O O Si Ca Ca Ca Ca Ca Ca Si O O Si Ca Ca Ca Zn S Zn S Zn S Zn S Zn S Zn S Zn S Zn S Zn S Zn S Zn S Zn S Zn S Zn S Zn S Zn S Zn S Zn S Zn S Zn S Zn S Zn S Zn S Zn S Zn S Zn S Zn S Zn S Zn S Zn S", "substrate_atoms": 70, "positions_from_the_learned_potential_A": [[5.51, 0.0, 7.44], [5.51, 4.69, 7.44], [3.15, 7.03, 8.49], [6.55, 2.34, 8.83], [3.51, 4.71, 8.63], [3.51, 9.35, 8.64], [6.54, 7.03, 8.88], [3.26, 2.34, 8.68], [4.84, 9.24, 10.5], [4.84, 4.82, 10.5], [1.56, 9.33, 10.16], [1.56, 4.73, 10.16], [0.01, 2.34, 11.84], [3.26, 7.03, 12.0], [6.62, 4.68, 12.02], [6.62, 0.01, 12.02], [3.27, 2.34, 11.99], [0.08, 7.03, 12.15], [4.93, 0.16, 13.61], [4.93, 4.53, 13.61], [1.61, 0.16, 13.69], [1.61, 4.53, 13.69], [3.31, 7.03, 15.09], [6.62, 2.34, 15.31], [3.32, 4.69, 15.31], [3.32, 0.0, 15.31], [0.02, 7.03, 15.32], [3.32, 2.34, 15.53], [5.02, 9.22, 16.93], [5.02, 4.84, 16.93], [1.7, 9.22, 17.02], [1.7, 4.84, 17.02], [0.0, 2.34, 18.42], [3.33, 7.03, 18.64], [0.0, 4.69, 18.64], [0.0, 0.0, 18.64], [3.3, 2.34, 18.64], [6.63, 7.03, 18.86], [4.93, 0.16, 20.26], [4.93, 4.53, 20.26], [1.61, 0.16, 20.35], [1.61, 4.53, 20.35], [3.31, 7.03, 21.75], [6.62, 2.34, 21.96], [3.32, 4.69, 21.96], [3.32, 0.0, 21.96], [0.02, 7.03, 21.97], [3.32, 2.34, 22.18], [5.02, 9.22, 23.58], [5.02, 4.84, 23.58], [1.7, 9.22, 23.67], [1.7, 4.84, 23.67], [6.61, 2.37, 25.09], [3.35, 7.04, 25.25], [0.01, 4.7, 25.27], [6.62, 9.37, 25.22], [3.32, 2.37, 25.24], [6.62, 7.01, 25.4], [4.98, 0.06, 26.96], [5.01, 4.58, 27.03], [1.7, 0.08, 26.81], [1.68, 4.59, 27.06], [3.5, 7.1, 28.46], [0.01, 2.16, 28.21], [3.34, 4.7, 28.67], [3.18, 0.01, 28.46], [0.24, 7.06, 28.28], [3.4, 2.27, 28.74], [1.49, 9.23, 30.13], [2.57, 4.85, 30.83], [3.1, 7.18, 48.0], [1.14, 8.14, 48.56], [0.1, 7.41, 46.64], [4.53, 8.2, 46.54], [3.4, 7.4, 44.65], [3.41, 5.06, 44.69], [0.1, 7.41, 42.78], [4.53, 8.19, 42.78], [3.41, 7.41, 40.89], [1.21, 8.19, 40.89], [0.1, 7.41, 39.0], [4.53, 8.19, 39.0], [3.41, 7.41, 37.11], [3.42, 5.07, 37.11], [0.12, 7.46, 35.14], [4.52, 8.19, 35.2], [3.3, 7.36, 33.43], [3.37, 5.06, 33.41], [6.03, 6.83, 30.42], [4.14, 7.95, 31.28], [0.89, 0.94, 48.0], [5.56, 1.89, 48.56], [4.52, 1.16, 46.64], [2.32, 1.95, 46.54], [1.19, 1.15, 44.65], [1.2, 8.19, 44.69], [4.52, 1.16, 42.78], [2.32, 1.94, 42.78], [1.2, 1.16, 40.89], [5.63, 1.94, 40.89], [4.52, 1.16, 39.0], [2.32, 1.94, 39.0], [1.2, 1.16, 37.11], [1.21, 8.19, 37.11], [4.54, 1.13, 35.27], [2.35, 1.95, 35.24], [1.31, 1.12, 33.38], [1.14, 8.21, 33.13], [4.4, 0.79, 31.84], [2.53, 2.04, 31.43], [5.31, 4.06, 48.0], [3.35, 5.02, 48.56], [2.31, 4.28, 46.64], [0.1, 5.07, 46.54], [5.62, 4.28, 44.65], [5.62, 1.94, 44.69], [2.31, 4.28, 42.78], [0.11, 5.07, 42.78], [5.62, 4.28, 40.89], [3.42, 5.07, 40.89], [2.31, 4.28, 39.0], [0.11, 5.07, 39.0], [5.62, 4.28, 37.11], [5.63, 1.94, 37.11], [2.27, 4.28, 35.27], [0.1, 5.1, 35.25], [5.49, 4.22, 33.53], [5.72, 1.86, 33.34], [6.38, 3.56, 29.91], [6.55, 4.94, 31.61]], "relaxed_positions_A": [[5.51, 0.0, 7.44], [5.51, 4.69, 7.44], [3.15, 7.03, 8.49], [6.55, 2.34, 8.83], [3.51, 4.71, 8.63], [3.51, 9.35, 8.64], [6.54, 7.03, 8.88], [3.26, 2.34, 8.68], [4.84, 9.24, 10.5], [4.84, 4.82, 10.5], [1.56, 9.33, 10.16], [1.56, 4.73, 10.16], [0.01, 2.34, 11.84], [3.26, 7.03, 12.0], [6.62, 4.68, 12.02], [6.62, 0.01, 12.02], [3.27, 2.34, 11.99], [0.08, 7.03, 12.15], [4.93, 0.16, 13.61], [4.93, 4.53, 13.61], [1.61, 0.16, 13.69], [1.61, 4.53, 13.69], [3.31, 7.03, 15.09], [6.62, 2.34, 15.31], [3.32, 4.69, 15.31], [3.32, 0.0, 15.31], [0.02, 7.03, 15.32], [3.32, 2.34, 15.53], [5.02, 9.22, 16.93], [5.02, 4.84, 16.93], [1.7, 9.22, 17.02], [1.7, 4.84, 17.02], [0.0, 2.34, 18.42], [3.33, 7.03, 18.64], [0.0, 4.69, 18.64], [0.0, 0.0, 18.64], [3.3, 2.34, 18.64], [6.63, 7.03, 18.86], [4.93, 0.16, 20.26], [4.93, 4.53, 20.26], [1.61, 0.16, 20.35], [1.61, 4.53, 20.35], [3.31, 7.03, 21.75], [6.62, 2.34, 21.96], [3.32, 4.69, 21.96], [3.32, 0.0, 21.96], [0.02, 7.03, 21.97], [3.32, 2.34, 22.18], [5.02, 9.22, 23.58], [5.02, 4.84, 23.58], [1.7, 9.22, 23.67], [1.7, 4.84, 23.67], [6.62, 2.36, 25.09], [3.37, 7.03, 25.29], [0.02, 4.7, 25.29], [6.63, 9.36, 25.23], [3.32, 2.37, 25.3], [6.62, 7.01, 25.39], [4.99, 0.06, 26.97], [5.01, 4.6, 27.04], [1.73, 0.06, 26.81], [1.7, 4.62, 27.06], [3.5, 7.11, 28.49], [0.06, 2.14, 28.24], [3.35, 4.69, 28.7], [3.19, 0.02, 28.47], [0.24, 7.08, 28.32], [3.4, 2.28, 28.73], [1.5, 9.27, 30.11], [2.52, 4.86, 30.82], [3.09, 7.19, 48.02], [1.13, 8.15, 48.57], [0.08, 7.41, 46.65], [4.51, 8.2, 46.56], [3.39, 7.4, 44.66], [3.4, 5.06, 44.71], [0.08, 7.41, 42.8], [4.51, 8.2, 42.8], [3.4, 7.41, 40.91], [1.2, 8.2, 40.91], [0.08, 7.41, 39.02], [4.51, 8.2, 39.02], [3.4, 7.41, 37.13], [3.41, 5.07, 37.13], [0.11, 7.47, 35.14], [4.51, 8.19, 35.23], [3.3, 7.37, 33.43], [3.35, 5.07, 33.42], [6.04, 6.86, 30.46], [4.14, 7.99, 31.3], [0.88, 0.94, 48.02], [5.55, 1.9, 48.57], [4.5, 1.16, 46.65], [2.3, 1.95, 46.56], [1.18, 1.16, 44.66], [1.18, 8.19, 44.71], [4.5, 1.16, 42.8], [2.3, 1.95, 42.8], [1.19, 1.16, 40.91], [5.62, 1.95, 40.91], [4.5, 1.16, 39.02], [2.3, 1.95, 39.02], [1.19, 1.16, 37.13], [1.2, 8.2, 37.13], [4.53, 1.12, 35.27], [2.35, 1.95, 35.26], [1.32, 1.14, 33.37], [1.13, 8.21, 33.15], [4.45, 0.86, 31.79], [2.54, 2.06, 31.46], [5.3, 4.06, 48.02], [3.34, 5.02, 48.57], [2.29, 4.29, 46.65], [0.09, 5.07, 46.56], [5.6, 4.28, 44.66], [5.61, 1.94, 44.71], [2.29, 4.28, 42.8], [0.09, 5.07, 42.8], [5.61, 4.28, 40.91], [3.41, 5.07, 40.91], [2.29, 4.28, 39.02], [0.09, 5.07, 39.02], [5.61, 4.28, 37.13], [5.62, 1.95, 37.13], [2.25, 4.28, 35.27], [0.09, 5.1, 35.28], [5.48, 4.22, 33.54], [5.72, 1.87, 33.38], [6.33, 3.51, 29.94], [6.5, 4.94, 31.61]], "largest_force_eV_per_A": 0.024}, "notes_on_the_results": {"known_limit": "An outer plane is only partly filled on Ca₃SiO(001) (which keeps Ca₂ of a plane of Ca₄). Such a face's bare levels may be far from a real surface's, and so may the line-up where the crystals hardly bond. The comparison with measurements didn't count these among its partly filled polar planes. The crystals have begun to react or mix, which the values include, where atoms have lost at least half of their shortest bonds to their own crystal and are bonded to the other: 1 Zn of ZnS (from S to Si). Where a line on other endings gives only their values, their warnings weren't printed. Such an ending may have a field, charge in its bands, next to no gap or rearranged atoms, as about half of those in a test of junctions did. Our DFT code often warns that a k-mesh, which is shifted off Γ, lacks the crystal's symmetry. For 107 bulk crystals with that warning, the HSE06 gaps were within 0.1 eV of VASP's. Its effect on the slabs is untested.", "warnings": ["The interface has rearranged, moving an atom of Zn in ZnS by 3.1 Å. The work includes that, and another search could end elsewhere."]}, "run_times": ["structure search with the learned potential PET-MAD and D3 (130 atoms): 497 s on 16 vCPUs (AMD EPYC).", "r²SCAN+rVV10 potentials and edges of a bulk crystal in our DFT code, 2 runs (2 to 20 atoms): 4 to 6 s each on 16 vCPUs (AMD EPYC).", "HSE06 band edges of a bulk crystal in our DFT code (20 atoms): 9 s on 60 vCPUs (AMD EPYC).", "HSE06 band edges of a bulk crystal in our DFT code (2 atoms): 9 s on 16 vCPUs (Intel Xeon).", "r²SCAN+rVV10 relaxation of a slab in our DFT code, 5 runs (60 to 130 atoms): 26 to 3,509 s each on 16 vCPUs (AMD EPYC, Intel Xeon).", "r²SCAN+rVV10 single point of a slab in our DFT code, 4 runs (60 to 130 atoms): 29 to 335 s each on 16 vCPUs (AMD EPYC, Intel Xeon).", "r²SCAN+rVV10 relaxation of a slab in our DFT code, 3 runs (70 atoms): 185 to 478 s each on 16 vCPUs (AMD EPYC, Intel Xeon).", "r²SCAN+rVV10 single point of a slab in our DFT code, 3 runs (70 atoms): 87 to 162 s each on 16 vCPUs (AMD EPYC, Intel Xeon)."]}